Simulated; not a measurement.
{"material": "F-43m InSb(110) on Pmmm KAuO₂(011)", "family": "junctions of semiconductors and insulators", "design": {"substrate": "KAuO2", "film": "InSb", "fit": 1}, "method": "One abrupt interface between two stoichiometric slabs in vacuum, at 0 K, with the film strained to the substrate. Indices are on the axes of each space group's standard setting. Each crystal was relaxed beforehand in r²SCAN+rVV10 in VASP. The learned potential PET-MAD ranked its faces and endings, and with D3 chose the arrangement, and but for magnetic metals and some other magnets set the film's thinning and inner displacements and each slab's far face, which DFT holds as they are. r²SCAN+rVV10 in our DFT code (PAW, 480 eV, dipole correction) relaxed up to 6 Å on each side of the interface, and the same atoms of each slab alone, for up to three pairs of endings. The values are those of the pair with the highest work of separation less the cost of its two cuts, which is the potential's less what the bare slabs gain in DFT. Band edges are those of the unstrained bulk crystals in HSE06, plus any spin–orbit shift from r²SCAN in VASP, lined up by the atoms' potentials in each slab's middle, and followed to the interface along any field there.", "check_against_measurements": {"summary": "The valence offsets were compared with published measurements on 103 pairs, whatever face was measured, and the conduction offsets on 40, many of them derived from measured gaps. They were 0.91 and 0.93 eV off (root mean square). Half of the valence offsets were within 0.38 eV, but 19 missed by over 1 eV, and the worst by 3.9 eV. Sorted afterwards, those with a face that is said to be made neutral by a partly filled plane, or with a warning of a field, did no better than predicting no change, and those with a gap of over 6 eV were about 1.2 eV off. The work and the dipole are unchecked. About a fifth of the library was added after this comparison: most of its magnets, ordered alloys and semimetals, every crystal of over 24 atoms, and those with Pr, Nd or a noble gas.", "properties": {"valence offset": {"bar": "missed, with a mean error in a change of 0.92 eV, against a bar of 0.35 and 1.76 for predicting no change", "least_change_taken_as_resolved": "0.95 eV"}, "conduction offset": {"bar": "missed, with a mean error in a change of 0.70 eV, against a bar of 0.35 and 1.42 for predicting no change", "least_change_taken_as_resolved": "0.95 eV"}}}, "known_limit": "Our DFT code often warns that a k-mesh, which is shifted off Γ, lacks the crystal's symmetry. For 107 bulk crystals with that warning, the HSE06 gaps were within 0.1 eV of VASP's. Its effect on the slabs is untested.", "warnings": ["Nothing tests how far the two crystals would react in time, or whether this interface could be grown. Other faces, endings or oxygen contents can give very different values."], "caution": "Some of these results are doubtful; see the notes after them.", "substrate": {"formula": "KAuO2", "space_group": "Pmmm", "lattice_lengths_A": [3.025, 3.519, 5.806], "face": "(011)", "cells_in_the_ending": 1, "outer_planes_before_relaxing": "O, KAu at 0.7 Å, O at 1.4 Å", "on_the_relaxed_bare_face": "each element's outermost atom lies at a depth of 0.0 Å for O, 0.5 Å for Au and 0.5 Å for K", "hse06_gap_eV": 2.9, "r2scan_rvv10_gap_without_spin_orbit_coupling_eV": 1.52, "spin_orbit_coupling_included": true, "bare_ionisation_energy_eV": 6.01, "bare_electron_affinity_eV": 3.11}, "film": {"formula": "InSb", "space_group": "F-43m", "lattice_lengths_A": [6.528, 6.528, 6.528], "face": "(110)", "cells_in_the_ending": 1, "outer_planes_before_relaxing": "InSb, InSb at 2.3 Å", "on_the_relaxed_bare_face": "each element's outermost atom lies at a depth of 0.0 Å for Sb and 0.8 Å for In", "note": "The lattice lengths are the unstrained crystal's, and the bare levels the strained film's.", "hse06_gap_eV": 0.09, "r2scan_rvv10_gap_without_spin_orbit_coupling_eV": 0.09, "spin_orbit_coupling_included": true, "bare_ionisation_energy_eV": 4.63, "bare_electron_affinity_eV": 4.54}, "fit": "2 cells of InSb(110) on 3 of KAuO₂(011), with [001] along [01-1], in 61.6 Å² and 136 atoms; the film is strained by +4.0% and −1.7% in the plane and −1.3% along its normal", "values": {"valence_offset_eV": 2.45, "conduction_offset_eV": -0.36, "work_of_separation_J_per_m2": 0.53, "shortest_distance_across_A": 2.4, "interface_dipole_eV": 1.07, "alignment": "straddling (type I), with the lower conduction edge in InSb and the higher valence edge in InSb"}, "standard_errors": {"valence_offset_eV": 0.2, "conduction_offset_eV": 0.2, "interface_dipole_eV": 0.2}, "definitions": {"valence_offset_eV": "The film's valence edge less the substrate's.", "conduction_offset_eV": "The film's conduction edge less the substrate's.", "work_of_separation_J_per_m2": "The energy to part the interface into two relaxed slabs, with the film still strained.", "shortest_distance_across_A": "The shortest distance between an atom of the substrate and one of the film.", "interface_dipole_eV": "How far joining raises the film's levels against the substrate's, from where a common vacuum level puts them.", "standard_errors": "Rough allowances for tied endings, a field in a slab, charge in r²SCAN's bands or a semimetal's gap on the k-mesh. They aren't statistical, and leave out the method's own error."}, "search": ["the learned potential PET-MAD, with D3's dispersion, relaxed 32 placings, and has a work of separation of 0.56 J/m² for this one", "KAuO₂ ends, before relaxing and in one cell of its face, in O, KAu at 0.7 Å, O at 1.4 Å", "InSb ends, before relaxing and in one cell of its face, in InSb, InSb at 2.3 Å"], "other_endings": [], "bonding": "shortest distance across 2.40 Å (In–O, the film's atom first); contacts within 1.17 times their covalent radii and 0.7 Å of both atoms' shortest: In–O 3.2 per nm² at 2.40 Å, Sb–Au 1.6 per nm² at 3.21 Å, Sb–K 4.9 per nm² at 3.41–3.59 Å", "structure": {"cell_A": [[0.0, 6.789, 0.0], [-9.075, 0.0, 0.0], [0.0, 0.0, 60.48]], "symbols": "O K Au O O K Au O O K Au O O K Au O O K Au O O K Au O O K Au O O K Au O O K Au O O K Au O O K Au O O K Au O O K Au O O K Au O O K Au O O K Au O O K Au O O K Au O O K Au O O K Au O O K Au O O K Au O O K Au O O K Au O In Sb In Sb In Sb In Sb In Sb In Sb In Sb In Sb In Sb In Sb In Sb In Sb In Sb In Sb In Sb In Sb In Sb In Sb In Sb In Sb", "substrate_atoms": 96, "positions_from_the_learned_potential_A": [[-4.53, 1.45, 7.68], [-6.04, 6.14, 8.24], [-6.05, 2.68, 8.14], [-4.53, 3.92, 8.64], [-4.54, 6.4, 10.58], [-6.05, 4.16, 11.16], [-6.05, 0.76, 11.23], [-4.54, 1.93, 11.87], [-4.54, 4.59, 13.5], [-6.05, 2.33, 14.19], [-6.05, 5.73, 14.19], [-4.54, 0.08, 14.89], [-4.54, 2.76, 16.51], [-6.05, 0.51, 17.2], [-6.05, 3.9, 17.2], [-4.54, 5.04, 17.9], [-4.54, 0.94, 19.52], [-6.05, 5.47, 20.21], [-6.05, 2.08, 20.21], [-4.54, 3.22, 20.91], [-4.54, 5.9, 22.53], [-6.05, 3.65, 23.22], [-6.05, 0.25, 23.22], [-4.54, 1.4, 23.92], [-4.54, 4.07, 25.59], [-6.04, 1.81, 26.16], [-6.06, 5.22, 26.26], [-4.55, 6.31, 27.03], [-4.52, 2.24, 28.63], [-6.07, 0.03, 29.25], [-6.06, 3.44, 29.16], [-4.6, 4.37, 30.22], [-1.51, 1.45, 7.68], [-3.02, 6.14, 8.24], [-3.02, 2.68, 8.14], [-1.51, 3.92, 8.64], [-1.51, 6.4, 10.58], [-3.02, 4.16, 11.16], [-3.02, 0.76, 11.23], [-1.51, 1.93, 11.87], [-1.51, 4.59, 13.5], [-3.02, 2.33, 14.19], [-3.02, 5.73, 14.19], [-1.51, 0.08, 14.89], [-1.51, 2.76, 16.51], [-3.02, 0.51, 17.2], [-3.02, 3.9, 17.2], [-1.51, 5.04, 17.9], [-1.51, 0.94, 19.52], [-3.02, 5.47, 20.21], [-3.02, 2.08, 20.21], [-1.51, 3.22, 20.91], [-1.51, 5.9, 22.53], [-3.02, 3.65, 23.22], [-3.02, 0.25, 23.22], [-1.51, 1.4, 23.92], [-1.52, 4.06, 25.59], [-3.02, 1.81, 26.25], [-3.03, 5.19, 26.29], [-1.52, 6.31, 27.03], [-1.53, 2.24, 28.63], [-3.04, 6.62, 29.21], [-3.02, 3.32, 29.41], [-1.44, 4.37, 30.22], [-7.56, 1.45, 7.68], [-9.07, 6.14, 8.24], [-9.07, 2.68, 8.14], [-7.56, 3.92, 8.64], [-7.56, 6.4, 10.58], [-9.07, 4.16, 11.16], [-9.07, 0.76, 11.23], [-7.56, 1.93, 11.87], [-7.56, 4.59, 13.5], [0.0, 2.33, 14.19], [0.0, 5.73, 14.19], [-7.56, 0.08, 14.89], [-7.56, 2.76, 16.51], [0.0, 0.51, 17.2], [0.0, 3.9, 17.2], [-7.56, 5.04, 17.9], [-7.56, 0.94, 19.52], [0.0, 5.47, 20.21], [0.0, 2.08, 20.21], [-7.56, 3.22, 20.91], [-7.56, 5.9, 22.53], [0.0, 3.65, 23.22], [0.0, 0.25, 23.22], [-7.56, 1.4, 23.92], [-7.57, 4.12, 25.5], [-0.01, 1.8, 26.17], [-0.0, 5.22, 26.26], [-7.57, 6.38, 26.93], [-7.56, 2.42, 28.28], [-0.02, 0.0, 29.31], [-9.05, 3.43, 29.16], [-7.56, 4.65, 29.68], [-7.55, 6.49, 51.97], [-5.28, 5.09, 52.8], [-5.28, 3.62, 50.35], [-7.54, 1.92, 50.26], [-7.55, 0.17, 48.01], [-5.28, 5.26, 48.01], [-5.28, 3.57, 45.73], [-7.55, 1.87, 45.73], [-7.55, 0.17, 43.46], [-5.28, 5.26, 43.46], [-5.28, 3.57, 41.18], [-7.55, 1.87, 41.18], [-7.55, 0.17, 38.9], [-5.28, 5.26, 38.9], [-5.28, 3.57, 36.62], [-7.55, 1.87, 36.62], [-7.54, 0.26, 34.27], [-5.31, 5.27, 34.35], [-5.14, 3.37, 32.24], [-7.54, 1.87, 31.97], [-3.01, 6.49, 51.97], [-0.74, 5.09, 52.8], [-0.74, 3.62, 50.35], [-3.01, 1.92, 50.26], [-3.01, 0.17, 48.01], [-0.74, 5.26, 48.01], [-0.74, 3.57, 45.73], [-3.01, 1.87, 45.73], [-3.01, 0.17, 43.46], [-0.74, 5.26, 43.46], [-0.74, 3.57, 41.18], [-3.01, 1.87, 41.18], [-3.01, 0.17, 38.9], [-0.74, 5.26, 38.9], [-0.74, 3.57, 36.62], [-3.01, 1.87, 36.62], [-3.01, 0.11, 34.43], [-0.71, 5.27, 34.35], [-0.86, 3.37, 32.24], [-3.0, 1.59, 32.11]], "relaxed_positions_A": [[-4.53, 1.45, 7.68], [-6.04, 6.14, 8.24], [-6.05, 2.68, 8.14], [-4.53, 3.92, 8.64], [-4.54, 6.4, 10.58], [-6.05, 4.16, 11.16], [-6.05, 0.76, 11.23], [-4.54, 1.93, 11.87], [-4.54, 4.59, 13.5], [-6.05, 2.33, 14.19], [-6.05, 5.73, 14.19], [-4.54, 0.08, 14.89], [-4.54, 2.76, 16.51], [-6.05, 0.51, 17.2], [-6.05, 3.9, 17.2], [-4.54, 5.04, 17.9], [-4.54, 0.94, 19.52], [-6.05, 5.47, 20.21], [-6.05, 2.08, 20.21], [-4.54, 3.22, 20.91], [-4.54, 5.9, 22.53], [-6.05, 3.65, 23.22], [-6.05, 0.25, 23.22], [-4.54, 1.4, 23.92], [-4.54, 4.08, 25.55], [-6.04, 1.81, 26.19], [-6.06, 5.22, 26.24], [-4.54, 6.31, 27.0], [-4.52, 2.23, 28.59], [-6.05, -0.0, 29.3], [-6.06, 3.42, 29.16], [-4.59, 4.37, 30.2], [-1.51, 1.45, 7.68], [-3.02, 6.14, 8.24], [-3.02, 2.68, 8.14], [-1.51, 3.92, 8.64], [-1.51, 6.4, 10.58], [-3.02, 4.16, 11.16], [-3.02, 0.76, 11.23], [-1.51, 1.93, 11.87], [-1.51, 4.59, 13.5], [-3.02, 2.33, 14.19], [-3.02, 5.73, 14.19], [-1.51, 0.08, 14.89], [-1.51, 2.76, 16.51], [-3.02, 0.51, 17.2], [-3.02, 3.9, 17.2], [-1.51, 5.04, 17.9], [-1.51, 0.94, 19.52], [-3.02, 5.47, 20.21], [-3.02, 2.08, 20.21], [-1.51, 3.22, 20.91], [-1.51, 5.9, 22.53], [-3.02, 3.65, 23.22], [-3.02, 0.25, 23.22], [-1.51, 1.4, 23.92], [-1.52, 4.07, 25.56], [-3.02, 1.81, 26.28], [-3.03, 5.19, 26.27], [-1.52, 6.31, 27.0], [-1.52, 2.23, 28.59], [-3.04, 6.56, 29.23], [-3.02, 3.31, 29.4], [-1.45, 4.37, 30.2], [-7.56, 1.45, 7.68], [-9.07, 6.14, 8.24], [-9.07, 2.68, 8.14], [-7.56, 3.92, 8.64], [-7.56, 6.4, 10.58], [-9.07, 4.16, 11.16], [-9.07, 0.76, 11.23], [-7.56, 1.93, 11.87], [-7.56, 4.59, 13.5], [0.0, 2.33, 14.19], [0.0, 5.73, 14.19], [-7.56, 0.08, 14.89], [-7.56, 2.76, 16.51], [0.0, 0.51, 17.2], [0.0, 3.9, 17.2], [-7.56, 5.04, 17.9], [-7.56, 0.94, 19.52], [0.0, 5.47, 20.21], [0.0, 2.08, 20.21], [-7.56, 3.22, 20.91], [-7.56, 5.9, 22.53], [0.0, 3.65, 23.22], [0.0, 0.25, 23.22], [-7.56, 1.4, 23.92], [-7.57, 4.13, 25.48], [-0.01, 1.81, 26.2], [-0.0, 5.22, 26.24], [-7.57, 6.37, 26.91], [-7.56, 2.41, 28.27], [-0.02, -0.02, 29.33], [-9.06, 3.42, 29.16], [-7.56, 4.63, 29.69], [-7.55, 6.52, 52.02], [-5.28, 5.12, 52.85], [-5.27, 3.65, 50.4], [-7.54, 1.95, 50.31], [-7.55, 0.2, 48.06], [-5.28, 5.29, 48.06], [-5.28, 3.6, 45.78], [-7.55, 1.9, 45.78], [-7.55, 0.2, 43.51], [-5.28, 5.29, 43.51], [-5.28, 3.6, 41.23], [-7.55, 1.9, 41.23], [-7.55, 0.2, 38.95], [-5.28, 5.29, 38.95], [-5.28, 3.6, 36.67], [-7.55, 1.9, 36.67], [-7.55, 0.29, 34.32], [-5.31, 5.31, 34.39], [-5.16, 3.38, 32.32], [-7.55, 1.85, 31.98], [-3.01, 6.52, 52.02], [-0.74, 5.12, 52.85], [-0.74, 3.65, 50.4], [-3.0, 1.95, 50.31], [-3.01, 0.2, 48.06], [-0.74, 5.29, 48.06], [-0.74, 3.6, 45.78], [-3.01, 1.9, 45.78], [-3.01, 0.2, 43.51], [-0.74, 5.29, 43.51], [-0.74, 3.6, 41.23], [-3.01, 1.9, 41.23], [-3.01, 0.2, 38.95], [-0.74, 5.29, 38.95], [-0.74, 3.6, 36.67], [-3.01, 1.9, 36.67], [-3.01, 0.14, 34.48], [-0.71, 5.31, 34.39], [-0.86, 3.38, 32.32], [-3.01, 1.59, 32.11]], "largest_force_eV_per_A": 0.014}, "notes_on_the_results": {"warnings": ["r²SCAN inverts InSb's bands, at least with spin–orbit coupling, so its shifts are those of its p and s levels at Γ, which were told apart once beforehand. Its edges are less sure for that.", "In r²SCAN's narrower gaps the two crystals' bands overlap, so charge that passes between them may make the offsets too small."]}, "run_times": ["structure search with the learned potential PET-MAD and D3 (136 atoms): 510 s on 16 vCPUs (AMD EPYC).", "r²SCAN+rVV10 potentials and edges of a bulk crystal in our DFT code, 2 runs (2 to 4 atoms): 5 s each on 16 vCPUs (AMD EPYC).", "HSE06 band edges of a bulk crystal in our DFT code, 2 runs (2 to 4 atoms): 6 to 8 s each on 16 vCPUs (AMD EPYC, Intel Xeon).", "r²SCAN+rVV10 relaxation of a slab in our DFT code, 3 runs (40 to 136 atoms): 63 to 455 s each on 16 vCPUs (AMD EPYC).", "r²SCAN+rVV10 single point of a slab in our DFT code, 3 runs (40 to 136 atoms): 31 to 249 s each on 16 vCPUs (AMD EPYC)."]}